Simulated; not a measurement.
{"formula": "La2MnPt9", "space_group": "P4/mmm", "property": "Bader charges", "method": {"name": "r²SCAN, with Bader's analysis of the density", "program": "our DFT code", "known_error": "In our tests on over 100 crystals, our DFT code's and VASP's mean charges of an element differed by 0.01 e in the median, and by about 0.3 e at most, in perchlorates, where our DFT code's match a calculation with all the electrons."}, "notes": ["Sites are numbered by element in the order of the structure's list, and are given only where an element's atoms differ by 0.05 e or more.", "A Bader charge is not an oxidation state: in a salt it's usually smaller, and in an alloy it also counts how the atoms share the space.", "Our own script averages the atoms' charges, and gives any maximum of the density on a bond between two like atoms of a non-metal or metalloid to those atoms.", "Electrons between the atoms, as in an electride, count as an atom's unless the density has a maximum there.", "The values leave out spin–orbit coupling.", "The remaining notes are on the crystal's structure and ground state.", "r²SCAN can give a metal moments that are too large, or that the real one lacks, and can choose the wrong order."], "values": {"mean_charges_e": {"La": 1.57, "Mn": 1.13, "Pt": -0.48}, "charges_of_unlike_sites_e": {"Pt1": -0.26, "Pt2": -0.52, "Pt3": -0.56, "Pt4": -0.46}, "mean_basin_volumes_Å3": {"La": 16.6, "Mn": 9.9, "Pt": 18.6}}, "structure": {"cell": {"a": 4.138, "c": 12.286}, "sites": [["La", "2g", 0, 0, 0.325], ["Mn", "1a", 0, 0, 0], ["Pt", "1c", 0.5, 0.5, 0], ["Pt", "2e", 0, 0.5, 0.5], ["Pt", "2h", 0.5, 0.5, 0.3234], ["Pt", "4i", 0, 0.5, 0.1468]], "relaxed_in": "r²SCAN", "starting_structure": "a guess, made by putting other elements into a known structure and scaling its cell"}, "ground_state": {"method": "r²SCAN", "program": "our DFT code", "energy_above_hull_meV_per_atom": 163, "magnetic_order": "antiferromagnetic"}, "run_times": {"this_property": ["Our DFT code, r²SCAN single point with Bader charges (24 atoms, 216 k-points, spin-polarised): 98 s on 16 vCPUs (Intel Xeon)."]}}